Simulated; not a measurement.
{"reaction": "TaBr5 + TiCl4 → TaBr4Cl + TiBrCl3", "what": "Exchange of ligands in the gas: Br on Ta changes places with Cl on the Ti of TiCl4.", "about": "One reaction of two uncharged molecules in the gas. The first is a precursor for atomic layer or chemical vapour deposition, a fragment of one or the product of its earlier exchanges, and the other a co-reactant, etchant, by-product or radical that it may meet. Such reactions run where doses overlap, and are only analogues of those on a surface. The reaction was listed by rule, so the same pair may react faster in another way, and its molecules may never have been made. Each is taken as a monomer, though some, such as BH3 and many of Al's, dimerise. Formulas show which atoms are joined, and no multiple bonds.", "method": {"program": "PySCF 2.15.1, in Gaussian basis sets with density fitting. Elements beyond Kr have scalar-relativistic core potentials, and lighter ones no relativity.", "search": "The learned potential OrbMol-v2 searched each molecule's shapes, conformers and spins. It sought the path from random guesses with the bonds half made, and by drawing the free molecules together, and followed each saddle down on both sides. Isomers of one complex are taken to interconvert freely.", "structures": "The lowest few forms of each molecule and the lowest path's saddles were relaxed in ωB97X-D3(BJ), in def2-TZVP with def2-SVP on C and H. So were that path's intermediates, and the reactants' complex and the deepest one where the potential binds them by over 34 kJ/mol, in one whole spin. That functional also gave the harmonic vibrations (by finite differences), the dipoles, the Mayer bond orders and the Hirshfeld charges, whose free atoms are spherical, spin-restricted Hartree–Fock ones.", "energies": "Single points on those structures in def2-TZVPD, with no counterpoise correction. ωB97M-V is the main method, and each molecule has the spin that is lowest in it. Open shells are unrestricted, and so is a singlet saddle, pair's complex or molecule with a partly filled d shell, where ωB97X-D3(BJ) finds that lower. Those states were tested for stability only in that functional, from which the others start. The d⁰ molecules of Cr, Ru and Os were tested too, unless a doubt says otherwise, but are taken as open shells only where all four functionals prefer that by 8 kJ/mol or more, since exact exchange favours it. Other singlet molecules are restricted and untested. r²SCAN has no exact exchange, and usually puts barriers too low. Spin–orbit coupling is left out, but for the levels of free O, OH and halogen atoms, which are from separate first-order PBE0 runs in our DFT code.", "CCSD(T)": "On restricted Hartree–Fock orbitals with a frozen core, in def2-TZVPP, plus MP2's change on going to def2-QZVPP. It isn't extrapolated to a complete basis. Transition metals' outer s and p shells, and the d shells of Ga to Br and In to I, are correlated in these valence bases with no counterpoise correction, which overbinds their saddles and complexes (by up to 26 kJ/mol, or 39%, in a few tests in MP2).", "thermal_terms": "Ideal gases at 1 bar, of rigid rotors with unscaled harmonic vibrations, each in one conformer. The entropy of modes under about 100 cm⁻¹ is damped by Grimme's formula. All the methods share these terms."}, "known_errors": ["Against measurements on small molecules, ωB97M-V missed three of our five marks. Its reaction enthalpies are off by 7 kJ/mol on average (8%) in 27 cases with no transition metal, which passed, and by 20 (24%) in 14 with one, which missed. Its 16 rates of abstraction are off threefold on average, which passed. Its 12 other rates are off twentyfold, and their changes between like cases by 106%, which missed. The worst are its only two of transition metals: Ti(NMe2)4 with NH3 is ten million times too slow, for no known reason, and Fe(CO)4 with H2, which changes spin, 20,000 times too fast. Its 20 activation energies are off by 7 kJ/mol (42%), which missed. In that order CCSD(T), which lacks that Ti case, is off by 6%, 16%, elevenfold, eightfold and 21%. Four more cases have no calculated rate. Nearly all the rates are of silanes and germanes, and none is of Mo, W, Ru, Rh or Ir, nor of an exchange between centres, a silylation, an addition to an oxo or a transfer of O.", "In 47 random cases with a rate, most of them small, a separate search from other random starts gave one over ten times higher in 1 (2%), by 300,000 times, and over ten times lower in 2.", "DFT refines only the potential's lowest saddle for a stage, unless that fails. "], "molecules": {"TaBr5": {"spin": "singlet", "reacting_bonds": ["Ta–Br 2.46 Å, order 1.15"], "charges_e": ["Ta +0.48"], "dipole_D": 0.01, "symmetry_number": 6}, "TiCl4": {"spin": "singlet", "reacting_bonds": ["Ti–Cl 2.16 Å, order 1.20"], "dipole_D": 0.0, "symmetry_number": 12}, "TaBr4Cl": {"spin": "singlet", "reacting_bonds": ["Ta–Cl 2.31 Å, order 1.17"], "charges_e": ["Ta +0.50"], "dipole_D": 0.05, "symmetry_number": 3}, "TiBrCl3": {"spin": "singlet", "reacting_bonds": ["Ti–Br 2.30 Å, order 1.21"], "dipole_D": 0.17, "symmetry_number": 3}}, "reaction_enthalpy_at_298_K_kJ_mol": {"ωB97M-V": -3.5, "PW6B95-D3(BJ)": -2.6, "PBE0-D3(BJ)": -2.7, "r²SCAN-D4": -4.4, "CCSD(T)": -3.7, "range": "1.8 kJ/mol, of values near zero", "signs": "agree"}, "of_which_zero_point_kJ_mol": 0.2, "reaction_entropy_at_298_K_J_mol_K": 18.0, "ωB97M-V_reaction_free_energy_at_1_bar_kJ_mol": {"100 °C": -10.2, "200 °C": -12.0, "300 °C": -13.9, "400 °C": -15.7}, "paths": [{"whole_spin": "singlet", "tries": 192, "path": "The lowest found, which DFT didn't confirm whole, so it has no rate. A lower one may exist.", "stages": [{"no_saddle_in_DFT": "The potential has one between the reactants' complex and an intermediate with both the old and the new bonds. DFT converged one from it, but its descents didn't reach those minima.", "electronic_energy_of_the_potentials_saddle_over_the_free_reactants_kJ_mol": {"ωB97M-V": -21.1, "PW6B95-D3(BJ)": -28.7, "PBE0-D3(BJ)": -20.8, "r²SCAN-D4": -15.4, "range": "13.3 kJ/mol, 62% of their mean size", "signs": "agree"}}, {"no_barrier": "On the potential the free products can fall together into an intermediate with both the old and the new bonds with no barrier. ωB97X-D3(BJ) single points at 16 places on that approach, from +3 to -58 kJ/mol over those molecules in their lowest spins, show none over 4 kJ/mol, though one between two of them wouldn't show, and that functional and basis tend to bind more than ωB97M-V does."}], "lowest_complexes_found": [{"what": "an intermediate with both the old and the new bonds", "enthalpy_over_the_free_reactants_at_298_K_kJ_mol": {"ωB97M-V": -34.3, "PW6B95-D3(BJ)": -50.9, "PBE0-D3(BJ)": -35.7, "r²SCAN-D4": -19.6, "range": "31.3 kJ/mol, 89% of their mean size", "signs": "agree"}, "entropy_at_298_K_J_mol_K": -177.2, "parting": ["Ta–Br 2.59 Å, order 0.71", "Ti–Cl 2.55 Å, order 0.49"], "forming": ["Ta–Cl 2.45 Å, order 0.73", "Ti–Br 2.68 Å, order 0.51"], "other_bonds_between_the_two": ["Br–Ti 2.68 Å, order 0.52"], "charge_on_the_first_reactants_atoms_e": 0.16}]}], "run_times": ["search over shapes, conformers and spins, with the learned potential OrbMol-v2, 4 runs (5 to 6 atoms): 18 to 25 s each on 4 vCPUs (AMD EPYC, Intel Xeon).", "ωB97X-D3(BJ) relaxations and vibrations, and single points in four functionals, in PySCF, 4 runs (5 to 6 atoms): 186 to 1,615 s each on 8 vCPUs (AMD EPYC).", "search for a reaction's path, with the learned potential OrbMol-v2, 2 runs (11 atoms): 182 to 342 s each on 16 vCPUs (AMD EPYC, Intel Xeon).", "ωB97X-D3(BJ) saddle search and vibrations, and single points in four functionals, in PySCF (11 atoms): 57,028 s on 32 vCPUs (AMD EPYC).", "ωB97X-D3(BJ) single points along a path, in PySCF (11 atoms): 999 s on 32 vCPUs (AMD EPYC).", "ωB97X-D3(BJ) relaxation of a complex, its vibrations, and single points in four functionals, in PySCF (11 atoms): 4,880 s on 32 vCPUs (Intel Xeon).", "CCSD(T) in a triple-zeta basis, and MP2 in that and a quadruple-zeta one, in PySCF (6 atoms): 2,667 s on 32 vCPUs (AMD EPYC).", "CCSD(T) in a triple-zeta basis, and MP2 in that and a quadruple-zeta one, in PySCF, 2 runs (5 atoms): 423 to 705 s each on 8 vCPUs (AMD EPYC).", "CCSD(T) in a triple-zeta basis, and MP2 in that and a quadruple-zeta one, in PySCF (6 atoms): 2,182 s on 16 vCPUs (AMD EPYC)."]}